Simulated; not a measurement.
{"material": "P-3m1 AgBiS₂(0001) on P-3m1 CaMg₂Sb₂(0001)", "family": "junctions of semiconductors and insulators", "design": {"substrate": "CaMg2Sb2", "film": "AgBiS2", "fit": 1}, "method": "Our DFT code. r²SCAN+rVV10 with PAW at 480 eV and a dipole correction, on two stoichiometric slabs that meet at one interface, in vacuum. A metal's slab is about 12 Å thick, and another's about 18 to 22 Å, or less in the densest crystals. The learned potential PET-MAD, with D3, thins the strained film, relaxes each slab's far face, and searches the placings of a few stored endings. It moves a magnetic metal, and some other magnets, only as a whole, and those thin as a usual metal does. For up to three pairs of endings, DFT then relaxes up to 6 Å on each side of the interface, with the rest of the film rigid, and the same atoms of each slab alone. The values are those of the pair with the highest work of separation less the cost of its two cuts, which is the potential's less what the bare slabs gain in DFT. Band edges are the unstrained bulk crystals' in HSE06, plus spin–orbit shifts from r²SCAN in VASP where an element is as heavy as Cu (in a magnet, only with Se, Br, Te or I). They are lined up by the atoms' potentials in each slab's middle, and followed to the interface along any field there. Where a metal's carriers enter r²SCAN's own bands, they are read just behind the relaxed atoms. The crystals were relaxed once beforehand in VASP's r²SCAN+rVV10, and PET-MAD ranked their faces.", "check_against_measurements": {"summary": "The valence offsets were compared with published measurements on 103 pairs, whatever face was measured, and the conduction offsets on 40, many of them derived from measured gaps. They were 0.91 and 0.93 eV off (root mean square). Half of the valence offsets were within 0.38 eV, but 19 missed by over 1 eV, and the worst by 3.9 eV. Sorted afterwards, those with a face that is said to be made neutral by a partly filled plane, or with a warning of a field, did no better than predicting no change, and those with a gap of over 6 eV were about 1.2 eV off. The work and the dipole are unchecked. About a fifth of the library was added after this comparison: most of its magnets, ordered alloys and semimetals, every crystal of over 24 atoms, and those with Pr, Nd or a noble gas.", "properties": {"valence offset": {"bar": "missed, with a mean error in a change of 0.92 eV, against a bar of 0.35 and 1.76 for predicting no change", "least_change_taken_as_resolved": "0.95 eV"}, "conduction offset": {"bar": "missed, with a mean error in a change of 0.70 eV, against a bar of 0.35 and 1.42 for predicting no change", "least_change_taken_as_resolved": "0.95 eV"}}}, "no_result": "The band edges of bulk AgBiS₂ couldn't be calculated, so no DFT was run on the interface. The electrons did not reach self-consistency.", "run_times": ["structure search with the learned potential PET-MAD and D3 (141 atoms): 217 s on 16 vCPUs (AMD EPYC).", "r²SCAN+rVV10 potentials and edges of a bulk crystal in our DFT code, 2 runs (5 to 12 atoms): 5 to 6 s each on 16 vCPUs (AMD EPYC, Intel Xeon).", "HSE06 band edges of a bulk crystal in our DFT code, 2 runs (5 to 12 atoms): 7 to 21 s each on 16 vCPUs (AMD EPYC, Intel Xeon)."]}